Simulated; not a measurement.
{"formula": "PtAl4B", "space_group": "I4_1/amd", "property": "plasma frequency and Fermi velocity", "method": {"name": "r²SCAN", "program": "The DFT code and BoltzTraP2 26.3.1", "known_error": "In our tests on 28 metals, its plasma frequencies missed the measured ones by 13% in the median and were mostly too high, most of all in the magnets Fe and FeSn, at 1.7 and 2.6 times the measured."}, "notes": ["BoltzTraP2 interpolated the bands from 278 irreducible k-points. The sums over the Fermi surface are at 300 K, without spin–orbit coupling. The plasma frequency is Drude's, unscreened. All electrons are taken to have one mean free path λ, which isn't calculated. Correlations that make electrons heavier are left out."], "values": {"plasma_frequency_eV": 4.73, "rms_fermi_velocity_1e5_m_per_s": 6.36, "resistivity_times_mean_free_path_1e-16_ohm_m2": 15.5, "lowest_plasma_frequency_eV": 4.46, "highest_plasma_frequency_eV": 5.24, "resistivity_times_mean_free_path_along_best_axis_1e-16_ohm_m2": 13.9, "resistivity_times_mean_free_path_along_worst_axis_1e-16_ohm_m2": 16.4}, "structure": {"origin_choice": 2, "cell": {"a": 5.676, "c": 11.27}, "sites": [["Pt", "4a", 0, 0.75, 0.125], ["Al", "16f", 0.2633, 0, 0], ["B", "4b", 0, 0.25, 0.375]], "relaxed_in": "r²SCAN", "starting_structure": "a guess, made by putting other elements into another crystal's structure, and relaxing or resizing it with learned potentials"}, "ground_state": {"method": "r²SCAN", "program": "dft", "energy_above_hull_meV_per_atom": 19, "magnetic_order": "none"}, "notes_on_the_results": {"notes": ["The plasma frequency is 4.46 eV in the ab plane and 5.24 along c, with a root mean square of 4.73. On their own k-mesh, these sums have 0.32 states per eV and atom at the Fermi level.", "The resistivity times λ is 16.4 × 10⁻¹⁶ Ω m² in the ab plane and 13.9 along c, with a harmonic mean of 15.5."]}, "run_times": {"this_property": ["r²SCAN single point with band energies (12 atoms, 245 k-points, bands at 46 k-points): 11 s on 4 vCPUs (AMD EPYC).", "r²SCAN single point with band energies, 4 runs (12 atoms, 245 k-points): from 7 s (bands at 114 k-points) to 13 s (bands at 320 k-points) on 16 vCPUs (AMD EPYC), summing to 44 s.", "BoltzTraP2, band interpolation and Boltzmann transport, 3 runs (12 atoms, 4 bands): from 7 s (46 irreducible k-points) to 8 s (278 irreducible k-points) on 4 vCPUs (AMD EPYC), summing to 23 s.", "Together these used 14 vCPU-minutes."]}}